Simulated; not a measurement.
{"subject": "Segregation of H to the (11-24)[1-100] symmetric tilt boundary of Ru (hcp)", "series": ["Guests at the (11-24)[1-100] symmetric tilt boundary of Ru (hcp), in which the guest changes", "H at the grain boundaries of Ru (hcp), in which the boundary changes", "H at the (11-24)[1-100] symmetric tilt boundary of hcp metals, in which the host changes"], "method": "Plane-wave PAW r²SCAN, at a cutoff of 510 eV, with no spin–orbit coupling, zero-point energy or entropy. The periodic cell has 120 sites and one guest for every 0.65 nm² of the boundary, 8.3 Å from its images. Its size is fixed, and its second boundary, whose atoms are held, is 12.9 Å away. The learned potential PET-MAD proposed forms at the boundary from 51 starts. r²SCAN relaxed 9 of those forms, mostly the likeliest to be lowest. The perfect crystal, in a cell of 96 sites, was searched likewise. The starts had the guest both on sites and in holes, and an atom that it replaces goes to the perfect crystal. A guest beside a vacancy wasn't tried, and a large one may lie lower there. Relaxations ran to 0.015 eV/Å, looser than the program's default, on 6 k-points with a Gaussian smearing of 0.25 eV. Each energy is a single point on 34 k-points, at a smearing of 0.15 eV, with a search for lower electronic states, extrapolated to no smearing. In those the program solves a few k-points and interpolates to the rest, which isn't its default, and the search's trials take a coarser mesh. The other cells' meshes are about as dense. The other methods are such single points on r²SCAN's lowest structures, scaled to their own volume of Ru: PBEsol (480 eV, lengths × 0.9954) and RPBE (480 eV, lengths × 1.0116). Neighbours are an element's atoms up to 1.25 times as far as its nearest. A segregation energy is a form's energy less that of the guest's lowest form in the perfect crystal, so a negative one means that the boundary binds it. Whether the guest would dissolve or precipitate isn't tested.", "known_errors": "In our tests on 14 cases in metals, twice the area moved the lowest segregation energy by 0.04 eV on average (6% of the mean size, and at most 0.20 eV), and the change in the work of separation by 0.05 eV on average (5% of the mean size, and at most 0.39 eV). Harder searches on other potentials found a form over 0.05 eV lower, in the bulk or at the boundary, in none of 40 random cases, and on the faces in 1 of 40.", "lab_check": "This sort missed its lab check, of segregation energies in metals. Differences between guests' enthalpies in one metal were off by 0.43 eV, or 139% of their measured size. The median of three of our higher-energy boundaries stood for a polycrystal. Ours is the lowest site's energy at 0 K, while a measurement is made hot, and averages over many sites.", "clean_boundary": {"method": "r²SCAN", "crystal": "hcp", "disorientation_deg": 76.47, "energy_J_m2": 1.985, "excess_volume_A": 0.33, "work_of_separation_J_m2": 5.03, "roomiest_hole_radius_A": 2.19, "roomiest_hole_radius_in_the_bulk_A": 1.89, "repeat_in_coincidence_cells": 1, "found_by": "A search of 1,062 trials on interatomic potentials, ranked by the learned PET-MAD, varied the grains' slide, the boundary's number of atoms and its repeat, at the crystal's composition. r²SCAN relaxed the lowest candidates, and this is the lowest of those that ended soundly, or the simplest that ties with it."}, "in_the_perfect_crystal": [{"form": "interstitial", "r²SCAN": {"nearest_site_of_the_clean_cell_A": 1.89, "guest_to_neighbours_A": {"Ru": [1.93, 1.93, 1.93, 1.93, 1.93, 1.93]}, "guest_Voronoi_volume_A3": 7.2, "largest_move_of_the_host_A": 0.04, "guest_Bader_charge_e": -0.23}}, {"form": "interstitial", "r²SCAN": {"nearest_site_of_the_clean_cell_A": 1.63, "guest_to_neighbours_A": {"Ru": [1.73, 1.73, 1.74, 1.74]}, "guest_Voronoi_volume_A3": 8.0, "largest_move_of_the_host_A": 0.1, "guest_Bader_charge_e": -0.28, "above_the_lowest_eV": 0.48}}], "at_the_boundary": [{"form": "interstitial, on the plane", "such_places_per_nm2": 6.2, "r²SCAN": {"nearest_site_of_the_clean_cell_A": 1.82, "guest_to_neighbours_A": {"Ru": [1.89, 1.89, 1.93, 1.97]}, "guest_Voronoi_volume_A3": 9.5, "largest_move_of_the_host_A": 0.07, "guest_Bader_charge_e": -0.2, "segregation_energy_eV": -0.4}}, {"form": "interstitial, 0.8 Å from the plane", "such_places_per_nm2": 12.4, "r²SCAN": {"nearest_site_of_the_clean_cell_A": 1.92, "guest_to_neighbours_A": {"Ru": [1.94, 1.95, 1.96, 1.98, 2.05]}, "guest_Voronoi_volume_A3": 9.3, "largest_move_of_the_host_A": 0.04, "guest_Bader_charge_e": -0.19, "segregation_energy_eV": -0.21}}, {"form": "interstitial, on the plane", "such_places_per_nm2": 6.2, "r²SCAN": {"nearest_site_of_the_clean_cell_A": 1.75, "guest_to_neighbours_A": {"Ru": [1.76, 1.93, 1.94]}, "guest_Voronoi_volume_A3": 9.7, "largest_move_of_the_host_A": 0.03, "guest_Bader_charge_e": -0.18, "segregation_energy_eV": -0.17}}, {"form": "interstitial, on the plane", "such_places_per_nm2": 6.2, "r²SCAN": {"nearest_site_of_the_clean_cell_A": 1.74, "guest_to_neighbours_A": {"Ru": [1.75, 1.95, 1.96]}, "guest_Voronoi_volume_A3": 9.7, "largest_move_of_the_host_A": 0.03, "guest_Bader_charge_e": -0.17, "segregation_energy_eV": -0.16}}, {"form": "interstitial, 4.3 Å from the plane", "such_places_per_nm2": 12.4, "r²SCAN": {"nearest_site_of_the_clean_cell_A": 1.89, "guest_to_neighbours_A": {"Ru": [1.93, 1.93, 1.93, 1.94, 1.94, 1.97]}, "guest_Voronoi_volume_A3": 7.3, "largest_move_of_the_host_A": 0.04, "guest_Bader_charge_e": -0.23, "segregation_energy_eV": -0.01}}, {"form": "in place of Ru, 1.0 Å from the plane", "such_places_per_nm2": 12.4, "r²SCAN": {"site_without_the_guest": {"neighbours": "10 Ru at a mean 2.63 Å", "Voronoi_volume_A3": 14.0}, "guest_off_that_site_A": 1.12, "guest_to_neighbours_A": {"Ru": [1.8, 1.98, 1.99, 2.18]}, "guest_Voronoi_volume_A3": 12.2, "largest_move_of_the_host_A": 0.28, "guest_Bader_charge_e": -0.23, "segregation_energy_eV": 0.97}}], "lowest_form": {"segregation_energy_eV": {"r²SCAN": -0.4, "PBEsol": -0.4, "RPBE": -0.36}, "agreement": "The methods agree on the sign. In r²SCAN, PBEsol and RPBE the boundary binds the guest. They span 0.04 eV, or 10% of the largest."}, "cohesion": {"method": "The cell is parted at the weakest cut that was found for the clean boundary (others may be as weak) by 13 Å of vacuum, with a dipole correction, and relaxed. The change in the work of separation is the guest's energy on the faces less that in its lowest form at the boundary (Rice and Wang's measure), so a positive one strengthens it and a negative one embrittles it. This is ideal brittle parting, with no plasticity, and it matters only as far as the guest gathers there. r²SCAN relaxed 5 of the potential's forms on the faces.", "lab_check": "This sort passed its lab check, of the sign of a guest's effect on cohesion in metals. Most of those measurements are loose, and the size of the change is unchecked.", "doubts": ["Some of these results are doubtful; see the notes after them."], "with_the_guest_in_its_lowest_form_on_or_just_under_either_face": {"form": "added, 0.8 Å beyond the outermost plane of a face", "r²SCAN": {"guest_to_neighbours_A": {"Ru": [1.78, 1.83]}, "largest_move_of_the_host_A": 0.06, "guest_Bader_charge_e": -0.29, "change_in_work_function_eV": 0.08, "segregation_energy_eV": -0.92}, "change_in_work_of_separation_eV_per_guest": {"r²SCAN": -0.52, "PBEsol": -0.44, "RPBE": -0.5}, "at_this_coverage": {"r²SCAN": {"J_m2": -0.13, "percent_of_the_clean_work": -2.6}}, "agreement": "The methods agree on the sign. In r²SCAN, PBEsol and RPBE it lowers the work of separation of the boundary. They span 0.08 eV, or 15% of the largest."}, "with_the_guest_left_where_that_cut_finds_it": "the same form", "notes_on_the_results": {"doubts": ["In r²SCAN, on the faces, the cell without the guest is magnetic, which may be an artefact."]}}, "structure": {"about": "The lowest form at the boundary, relaxed in r²SCAN, in Å, from the guest outwards. The boundary is normal to z.", "cell": [[4.684, -6.886, 0.0], [4.684, 6.886, 0.0], [0.0, 0.0, 25.767]], "atoms": "H 0.00 0.00 0.00; Ru 0.36 -0.09 -1.85; Ru 0.37 -0.09 1.85; Ru -1.18 -1.52 0.00; Ru 0.38 1.93 0.00; Ru -1.97 0.94 1.17; Ru -1.98 0.94 -1.17; Ru 1.17 -2.52 -1.16; Ru 1.17 -2.52 1.16; Ru 2.73 0.94 -1.16; Ru 2.73 0.94 1.16; Ru -1.94 -1.19 -2.63; Ru -1.94 -1.19 2.63; Ru 1.14 2.25 -2.63; Ru 1.14 2.25 2.63; Ru 3.51 -1.52 0.00; Ru -1.15 1.20 3.57; Ru -1.15 1.20 -3.57; Ru 2.75 -1.19 -2.62; Ru -1.16 3.36 1.79; Ru -1.16 3.36 -1.79; Ru 2.75 -1.19 2.62; Ru -1.16 -3.53 -1.78; Ru -1.16 -3.53 1.78; Ru 0.35 -2.25 3.56; Ru 0.34 -2.25 -3.57; Ru 1.16 0.13 -4.35; Ru 1.16 0.13 4.36; Ru 1.17 4.37 1.17; Ru 1.16 4.37 -1.17; Ru -4.32 -0.09 1.79; Ru -4.32 -0.09 -1.79; Ru 0.37 -4.97 0.00; Ru 3.54 1.19 -3.57; Ru 3.54 1.19 3.57; Ru -1.19 -0.93 5.20; Ru -1.19 -0.93 -5.20; Ru 1.13 -4.63 -2.62; Ru 1.13 -4.64 2.62; Ru -3.52 0.13 4.34; Ru -3.53 0.13 -4.34; Ru 0.39 2.52 5.20; Ru 0.39 2.52 -5.20; Ru -1.96 -3.31 -4.34; Ru -1.96 -3.31 4.34; Ru 0.35 4.64 3.57; Ru 0.34 4.64 -3.57; Ru -1.96 3.58 4.34; Ru -1.96 3.58 -4.34; Ru 3.50 -0.93 5.19; Ru 3.49 -0.92 -5.20; Ru 1.16 -2.00 -6.02; Ru 1.17 -2.00 6.02; Ru -1.97 1.44 6.02; Ru -1.97 1.45 -6.02; Ru 2.72 1.45 -6.02; Ru 2.72 1.45 6.02; Ru 0.39 -4.37 -5.20; Ru 0.39 -4.37 5.20; Ru 0.37 0.40 -6.88; Ru 0.38 0.40 6.88; Ru -1.17 -3.05 6.88; Ru -1.18 -3.05 -6.88; Ru 1.17 4.89 6.01; Ru 1.17 4.89 -6.01; Ru -1.17 3.84 6.88; Ru -1.18 3.84 -6.88; Ru -1.96 -0.67 -7.70; Ru -1.95 -0.68 7.70; Ru -4.31 0.40 6.88; Ru -4.31 0.40 -6.88; Ru 2.73 -0.67 -7.70; Ru 2.73 -0.67 7.70; Ru 1.15 2.77 7.70; Ru 1.15 2.77 -7.70; Ru 0.38 -1.73 8.55; Ru 0.38 -1.73 -8.55; Ru -1.18 1.71 8.55; Ru -1.18 1.71 -8.55; Ru 1.15 -4.12 -7.70; Ru 1.15 -4.12 7.70; Ru 3.50 1.71 8.55; Ru 3.50 1.71 -8.55; Ru 1.20 0.65 -9.33; Ru 1.20 0.65 9.33; Ru -2.00 -2.80 9.33; Ru -2.00 -2.79 -9.33; Ru -3.48 0.65 -9.33; Ru -3.48 0.65 9.33; Ru 0.38 5.16 8.55; Ru 0.38 5.16 -8.55; Ru 2.68 -2.79 -9.33; Ru 2.69 -2.80 9.33; Ru -1.21 -0.41 10.27; Ru -1.21 -0.41 -10.27; Ru 0.41 3.03 10.27; Ru 0.41 3.03 -10.27; Ru 3.47 -0.41 10.27; Ru 3.47 -0.41 -10.27; Ru 0.41 -3.85 10.27; Ru 0.41 -3.85 -10.27; Ru 1.18 -1.52 11.10; Ru 1.18 -1.52 -11.10; Ru -1.98 1.93 11.10; Ru -1.98 1.93 -11.10; Ru 2.71 1.93 11.10; Ru 2.71 1.93 -11.10; Ru -3.50 -1.52 11.10; Ru -3.50 -1.52 -11.10; Ru 0.38 0.91 11.72; Ru 0.38 0.91 -11.72; Ru -1.18 -2.53 11.72; Ru -1.18 -2.53 -11.72; Ru -1.18 4.35 11.72; Ru -1.18 4.35 -11.72; Ru -1.97 -0.08 12.88; Ru 0.38 -5.98 11.72; Ru 0.38 -5.98 -11.72; Ru 2.72 -0.08 12.88; Ru 1.17 3.36 12.88; Ru 1.17 -3.53 12.88"}, "run_times": ["relaxations with the learned potential PET-MAD, which propose the guest's sites, 3 runs (96 to 120 atoms): 67 to 318 s each on 16 vCPUs (AMD EPYC).", "r²SCAN relaxation, 15 runs (96 to 121 atoms): 80 to 1,768 s each on 8 vCPUs (AMD EPYC, Intel Xeon).", "r²SCAN single point, with a search for lower electronic states, in the DFT code, 3 runs (96 to 97 atoms): 664 to 956 s each on 8 vCPUs (AMD EPYC).", "PBEsol stresses of the perfect crystal, for its lattice, in the DFT code (2 atoms): 13 s on 16 vCPUs (AMD EPYC).", "PBEsol single point, with a search for lower electronic states, in the DFT code, 2 runs (96 to 97 atoms): 562 to 578 s each on 8 vCPUs (AMD EPYC).", "RPBE stresses of the perfect crystal, for its lattice, in the DFT code (2 atoms): 13 s on 16 vCPUs (AMD EPYC).", "RPBE single point, with a search for lower electronic states, in the DFT code, 2 runs (96 to 97 atoms): 537 to 588 s each on 8 vCPUs (AMD EPYC, Intel Xeon).", "r²SCAN single point, with a search for lower electronic states, in the DFT code (120 atoms): 1,159 s on 16 vCPUs (AMD EPYC).", "r²SCAN single point, with a search for lower electronic states, in the DFT code, 9 runs (120 to 121 atoms): 42 to 163 s each on one H200.", "PBEsol single point, with a search for lower electronic states, in the DFT code, 4 runs (120 to 121 atoms): 22 to 38 s each on one H200.", "RPBE single point, with a search for lower electronic states, in the DFT code, 4 runs (120 to 121 atoms): 24 to 51 s each on one H200.", "r²SCAN relaxation (120 atoms): 927 s on 16 vCPUs (AMD EPYC).", "r²SCAN relaxation, 6 runs (120 to 121 atoms): 23 to 68 s each on one H200."]}